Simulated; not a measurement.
{"formula": "Cu2ZnF8", "space_group": "P2_1/c", "property": "effective masses", "method": {"name": "r²SCAN without spin–orbit coupling or phonons, as the bare bands' conductivity masses, averaged over each edge's carriers at 300 K", "program": "The DFT code and BoltzTraP2 26.3.1"}, "notes": ["A carrier's mass is the harmonic mean over directions.", "The distance to the next band is the least at one k-point, among the states within 0.1 eV of the edge.", "Spin–orbit coupling splits a degenerate valence top, and can make the holes' density-of-states mass lighter.", "Values are capped at 50 mₑ. A heavier mass is only rough, and the interpolation's noise can make it far too light.", "Coordinates of k are in the reciprocal axes of the conventional cell.", "The remaining notes are on the crystal's structure and ground state.", "In our tests on oxides and fluorides of Cu or Ag that is beyond divalent, the gap in r²SCAN was typically 45 to 65% narrower than HSE06's, which may itself be too wide."], "caution": "Some of these results are doubtful; see the notes after them.", "values": {"electron_mass_mₑ": 1.8, "electron_masses_by_direction_mₑ": {"at 27° from [101]": 0.96, "at 12° from [10−1]": 1.7, "along b": 15}, "electron_density_of_states_mass_mₑ": 2.6, "effective_density_of_conduction_states_at_300_K_per_cm3": 1.1e+20, "conduction_bottom_at": "zone-boundary point k = (0.5, 0, 0)", "distance_to_the_next_conduction_band_eV": 0.0, "hole_mass_mₑ": 4.6, "hole_masses_by_direction_mₑ": {"along b": 1.7, "at 17° from a": 28, "at 17° from the normal to the ab plane": "over 50"}, "hole_density_of_states_mass_mₑ": 15, "effective_density_of_valence_states_at_300_K_per_cm3": 1.4e+21, "valence_top_at": "zone-boundary point k = (0, 0.5, 0.5)", "distance_to_the_next_valence_band_eV": 0.0}, "structure": {"cell": {"a": 5.303, "b": 4.926, "c": 10.636, "beta": 108.76}, "sites": [["Cu", "4e", 0.3719, 0.2404, 0.3148], ["Zn", "2a", 0, 0, 0], ["F", "4e", 0.0859, 0.2029, 0.1736], ["F", "4e", 0.1715, 0.2224, 0.4193], ["F", "4e", 0.3413, 0.7154, 0.5452], ["F", "4e", 0.4293, 0.7493, 0.2884]], "relaxed_in": "r²SCAN", "starting_structure": "a guess, made by putting other elements into another crystal's structure, and relaxing or resizing it with learned potentials"}, "ground_state": {"method": "r²SCAN", "program": "dft", "energy_above_hull_meV_per_atom": 94, "magnetic_order": "none"}, "notes_on_the_results": {"notes": ["Holes, whose edge lies at the zone-boundary point k = (0, 0.5, 0.5): 1.66 mₑ along b, 28.1 at 17° from a and 52 at 17° from the normal to the ab plane, with a harmonic mean of 4.57. Their density-of-states mass, with all bands and valleys, is 14.9 mₑ. Two bands meet at the edge.", "The gap of these bands, 0.96 eV, is well under HSE06's with spin–orbit coupling, 3.09, but HSE06 can overstate the gaps of such compounds, so either may be the nearer."], "on_the_method": {"known_error": "We have no test on bands as narrow as its holes', whose masses depend strongly on the functional, and whose real carriers often hop as small polarons."}}, "run_times": {"this_property": ["r²SCAN single point with band energies, 7 runs (22 atoms, 105 k-points): from 8 s (bands at 1 k-point) to 30 s (bands at 290 k-points) on 16 vCPUs (AMD EPYC), summing to 2.4 min.", "BoltzTraP2, band interpolation and Boltzmann transport (22 atoms, 10 bands, 683 irreducible k-points): 35 s on 4 vCPUs (AMD EPYC).", "Together these used 40 vCPU-minutes."]}}